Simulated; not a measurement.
{"series": "Selective deposition: each precursor on a layer of aniline on dried amorphous SiO₂, with strained, exposed Si and 1.4 free OH per nm²", "what_changes": "the precursor", "about": "These values are gathered from the members' own records, and the series may have further members that aren't given here. A pair of members is compared in the methods that have both. The methods disagree on it if two put it in opposite orders, each by more than any stated margin, and it's otherwise too close to tell if one is within that margin. Signs are counted likewise. A percentage is null where the mean size is within the margin. Agreement between methods doesn't show that they're right.", "quantities": [{"quantity": "the whole precursor's adsorption energy on the full layer, in eV", "methods_and_checks": ["Plane-wave PAW DFT on slabs in the DFT code. Learned potentials proposed the structures, r²SCAN+rVV10 converged them, and any other method is a single point on those. Energies have no zero-point terms. Each member has the fastest of its searched reactions, by transition-state theory at 250 °C and 10 Pa, so the sort can change along the series. A product can fall back until its by-product leaves, or until a further step uses it up, which is assumed to take a second. An H atom that splits off an arriving molecule on a metal is assumed not to return. The layer is one packing in a small periodic cell, on an ideal slab, and a missing molecule repeats in every cell. A real layer has a range of gaps, and boundaries and dirt, and can spread aside to make room. A co-reactant can also change it, as by hydrolysing a silane's remaining ligands. So these numbers don't say whether a real film grows. No barrier in a layer has been checked against a measurement. Forty cases on layers were searched again, from another seed and with twice the effort. In r²SCAN+rVV10, 76 bound states moved by 0.06 eV on average (5% of the binding), and three were lower by 0.2 to 0.9 eV. 126 reactions' tops moved by 0.15 eV (13% of their mean distance from the gas's level): 12 were lower by 0.2 to 1.3 eV, and 14 higher by 0.2 to 1.0. So the fastest rate at 250 °C moved over a hundredfold on 17 of 75 faces. Both searches share their potentials and their rules for sites, and can miss the same path. These are calculated steps on ideal slabs, and no forecast of whether or where a film grows, even where the methods agree. A rule that we built on such steps called 22 of 50 published cases of selective deposition rightly (44%), where always saying “no selectivity” gets 25."], "members": [{"member": "Hf(NMe₂)₄ [tetrakis(dimethylamido)hafnium]", "rev-vdW-DF2": -1.62, "optB88-vdW": -2.08, "HSE06-D3(BJ)": -1.84, "ωB97M-V": -2.09}, {"member": "HfCl₄ [hafnium tetrachloride]", "r²SCAN+rVV10": -1.19, "rev-vdW-DF2": -0.9, "optB88-vdW": -1.18, "HSE06-D3(BJ)": -1.32, "ωB97M-V": -1.36}, {"member": "MoCl₅ [molybdenum pentachloride]", "r²SCAN+rVV10": -1.15, "rev-vdW-DF2": -0.96, "optB88-vdW": -1.22, "HSE06-D3(BJ)": -1.09}, {"member": "MoO₂Cl₂ [dichlorodioxomolybdenum]", "r²SCAN+rVV10": -0.79, "rev-vdW-DF2": -0.58, "optB88-vdW": -0.78, "HSE06-D3(BJ)": -0.82}, {"member": "Ru(EtCp)₂ [bis(ethylcyclopentadienyl)ruthenium]", "r²SCAN+rVV10": -0.97, "optB88-vdW": -1.22, "HSE06-D3(BJ)": -1.06, "ωB97M-V": -1.09}, {"member": "Ru(tmm)(CO)₃ [tricarbonyl(trimethylenemethane)ruthenium]", "r²SCAN+rVV10": -0.67, "rev-vdW-DF2": -0.61, "optB88-vdW": -0.86, "HSE06-D3(BJ)": -0.74, "ωB97M-V": -0.71}]}, {"quantity": "the energy of the fastest reaction's top on the full layer, from the reactants, in eV", "methods_and_checks": ["Plane-wave PAW DFT on slabs in the DFT code. Learned potentials proposed the structures, r²SCAN+rVV10 converged them, and any other method is a single point on those. Energies have no zero-point terms. Each member has the fastest of its searched reactions, by transition-state theory at 250 °C and 10 Pa, so the sort can change along the series. A product can fall back until its by-product leaves, or until a further step uses it up, which is assumed to take a second. An H atom that splits off an arriving molecule on a metal is assumed not to return. The layer is one packing in a small periodic cell, on an ideal slab, and a missing molecule repeats in every cell. A real layer has a range of gaps, and boundaries and dirt, and can spread aside to make room. A co-reactant can also change it, as by hydrolysing a silane's remaining ligands. So these numbers don't say whether a real film grows. No barrier in a layer has been checked against a measurement. Forty cases on layers were searched again, from another seed and with twice the effort. In r²SCAN+rVV10, 76 bound states moved by 0.06 eV on average (5% of the binding), and three were lower by 0.2 to 0.9 eV. 126 reactions' tops moved by 0.15 eV (13% of their mean distance from the gas's level): 12 were lower by 0.2 to 1.3 eV, and 14 higher by 0.2 to 1.0. So the fastest rate at 250 °C moved over a hundredfold on 17 of 75 faces. Both searches share their potentials and their rules for sites, and can miss the same path. These are calculated steps on ideal slabs, and no forecast of whether or where a film grows, even where the methods agree. A rule that we built on such steps called 22 of 50 published cases of selective deposition rightly (44%), where always saying “no selectivity” gets 25."], "members": [{"member": "Hf(NMe₂)₄ [tetrakis(dimethylamido)hafnium]", "note": "O–H* + Hf(NMe₂)₄ → O–Hf(NMe₂)₃* + HNMe₂. Its top is a constrained structure, and no saddle.", "r²SCAN+rVV10": -1.17, "rev-vdW-DF2": -0.96, "optB88-vdW": -1.36, "HSE06-D3(BJ)": -1.16, "ωB97M-V": -1.11}, {"member": "HfCl₄ [hafnium tetrachloride]", "note": "O–H* + HfCl₄ → O–HfCl₃* + HCl.", "r²SCAN+rVV10": -0.59, "rev-vdW-DF2": -0.35, "optB88-vdW": -0.61, "HSE06-D3(BJ)": -0.66, "ωB97M-V": -0.65}, {"member": "MoCl₅ [molybdenum pentachloride]", "note": "MoCl₅ → MoCl₄* + Cl*.", "r²SCAN+rVV10": 0.34, "rev-vdW-DF2": 0.44, "optB88-vdW": 0.16, "HSE06-D3(BJ)": 0.43}, {"member": "MoO₂Cl₂ [dichlorodioxomolybdenum]", "note": "MoO₂Cl₂ → MoO₂Cl₂*, with new covalent bonds.", "r²SCAN+rVV10": -0.03, "rev-vdW-DF2": 0.08, "optB88-vdW": -0.13, "HSE06-D3(BJ)": 0.02}, {"member": "Ru(EtCp)₂ [bis(ethylcyclopentadienyl)ruthenium]", "note": "Ru(EtCp)₂ → RuC₁₄H₁₇* + H*.", "r²SCAN+rVV10": 1.43, "rev-vdW-DF2": 1.37, "optB88-vdW": 1.13, "HSE06-D3(BJ)": 1.46, "ωB97M-V": 1.58}, {"member": "Ru(tmm)(CO)₃ [tricarbonyl(trimethylenemethane)ruthenium]", "note": "O–H* + Ru(tmm)(CO)₃ → O–Ru(CO)₃(tmm·H)*.", "r²SCAN+rVV10": 0.5, "rev-vdW-DF2": 0.54, "optB88-vdW": 0.31, "HSE06-D3(BJ)": 0.55, "ωB97M-V": 0.68}], "agreement": {"margin": 0.1, "all methods": {"on_each_member's_sign": {"agree": 5, "disagree": 0, "too_close_to_tell": 1}, "on_each_pair's_order": {"agree": 14, "disagree": 0, "too_close_to_tell": 1}}, "rev-vdW-DF2 against r²SCAN+rVV10": {"on_each_member's_sign": {"agree": 5, "disagree": 0, "too_close_to_tell": 1}, "on_each_pair's_order": {"agree": 14, "disagree": 0, "too_close_to_tell": 1}, "mean_difference": 0.107, "mean_absolute_difference_as_percent_of_the_mean_size": 18.7, "mean_absolute_difference_in_changes_between_members_as_percent_of_their_mean_size": 12.1}, "optB88-vdW against r²SCAN+rVV10": {"on_each_member's_sign": {"agree": 5, "disagree": 0, "too_close_to_tell": 1}, "on_each_pair's_order": {"agree": 15, "disagree": 0}, "mean_difference": -0.163, "mean_absolute_difference_as_percent_of_the_mean_size": 24.1, "mean_absolute_difference_in_changes_between_members_as_percent_of_their_mean_size": 10.1}, "HSE06-D3(BJ) against r²SCAN+rVV10": {"on_each_member's_sign": {"agree": 5, "disagree": 0, "too_close_to_tell": 1}, "on_each_pair's_order": {"agree": 15, "disagree": 0}, "mean_difference": 0.0267, "mean_absolute_difference_as_percent_of_the_mean_size": 7.4, "mean_absolute_difference_in_changes_between_members_as_percent_of_their_mean_size": 5.6}, "ωB97M-V against r²SCAN+rVV10": {"on_each_member's_sign": {"agree": 4, "disagree": 0}, "on_each_pair's_order": {"agree": 6, "disagree": 0}, "mean_difference": 0.0825, "mean_absolute_difference_as_percent_of_the_mean_size": 12.2, "mean_absolute_difference_in_changes_between_members_as_percent_of_their_mean_size": 9.1}}}, {"quantity": "the energy of the fastest reaction's top on the layer with one molecule missing, from the reactants, in eV", "methods_and_checks": ["Plane-wave PAW DFT on slabs in the DFT code. Learned potentials proposed the structures, r²SCAN+rVV10 converged them, and any other method is a single point on those. Energies have no zero-point terms. Each member has the fastest of its searched reactions, by transition-state theory at 250 °C and 10 Pa, so the sort can change along the series. A product can fall back until its by-product leaves, or until a further step uses it up, which is assumed to take a second. An H atom that splits off an arriving molecule on a metal is assumed not to return. The layer is one packing in a small periodic cell, on an ideal slab, and a missing molecule repeats in every cell. A real layer has a range of gaps, and boundaries and dirt, and can spread aside to make room. A co-reactant can also change it, as by hydrolysing a silane's remaining ligands. So these numbers don't say whether a real film grows. No barrier in a layer has been checked against a measurement. Forty cases on layers were searched again, from another seed and with twice the effort. In r²SCAN+rVV10, 76 bound states moved by 0.06 eV on average (5% of the binding), and three were lower by 0.2 to 0.9 eV. 126 reactions' tops moved by 0.15 eV (13% of their mean distance from the gas's level): 12 were lower by 0.2 to 1.3 eV, and 14 higher by 0.2 to 1.0. So the fastest rate at 250 °C moved over a hundredfold on 17 of 75 faces. Both searches share their potentials and their rules for sites, and can miss the same path. These are calculated steps on ideal slabs, and no forecast of whether or where a film grows, even where the methods agree. A rule that we built on such steps called 22 of 50 published cases of selective deposition rightly (44%), where always saying “no selectivity” gets 25."], "members": [{"member": "Hf(NMe₂)₄ [tetrakis(dimethylamido)hafnium]", "note": "O–H* + Hf(NMe₂)₄ → O–Hf(NMe₂)₃* + HNMe₂. Its top is a constrained structure, and no saddle.", "r²SCAN+rVV10": -0.91, "rev-vdW-DF2": -0.75, "optB88-vdW": -1.1, "HSE06-D3(BJ)": -0.95, "ωB97M-V": -0.94}, {"member": "HfCl₄ [hafnium tetrachloride]", "note": "HfCl₄ → HfCl₃* + Cl*.", "r²SCAN+rVV10": -0.88, "rev-vdW-DF2": -0.47, "optB88-vdW": -0.75, "HSE06-D3(BJ)": -0.98, "ωB97M-V": -1.01}, {"member": "MoCl₅ [molybdenum pentachloride]", "note": "MoCl₅ → MoCl₄* + Cl*. It's taken to have no barrier, which DFT didn't test."}, {"member": "MoO₂Cl₂ [dichlorodioxomolybdenum]", "note": "MoO₂Cl₂ → MoO₂Cl₂*, with new covalent bonds.", "r²SCAN+rVV10": -0.49, "rev-vdW-DF2": -0.39, "optB88-vdW": -0.59, "HSE06-D3(BJ)": -0.62}, {"member": "Ru(EtCp)₂ [bis(ethylcyclopentadienyl)ruthenium]", "note": "Ru(EtCp)₂ → RuC₁₄H₁₇* + H*.", "r²SCAN+rVV10": -0.44, "rev-vdW-DF2": -0.38, "optB88-vdW": -0.67, "HSE06-D3(BJ)": -0.44, "ωB97M-V": -0.3}, {"member": "Ru(tmm)(CO)₃ [tricarbonyl(trimethylenemethane)ruthenium]", "note": "O–H* + Ru(tmm)(CO)₃ → O–Ru(CO)₃(tmm·H)*.", "r²SCAN+rVV10": 0.4, "rev-vdW-DF2": 0.47, "optB88-vdW": 0.21, "HSE06-D3(BJ)": 0.42, "ωB97M-V": 0.58}], "agreement": {"margin": 0.1, "all methods": {"on_each_member's_sign": {"agree": 5, "disagree": 0}, "on_each_pair's_order": {"agree": 6, "disagree": 0, "too_close_to_tell": 4}}, "rev-vdW-DF2 against r²SCAN+rVV10": {"on_each_member's_sign": {"agree": 5, "disagree": 0}, "on_each_pair's_order": {"agree": 6, "disagree": 0, "too_close_to_tell": 4}, "mean_difference": 0.16, "mean_absolute_difference_as_percent_of_the_mean_size": 25.6, "mean_absolute_difference_in_changes_between_members_as_percent_of_their_mean_size": 25.8}, "optB88-vdW against r²SCAN+rVV10": {"on_each_member's_sign": {"agree": 5, "disagree": 0}, "on_each_pair's_order": {"agree": 7, "disagree": 0, "too_close_to_tell": 3}, "mean_difference": -0.116, "mean_absolute_difference_as_percent_of_the_mean_size": 26.9, "mean_absolute_difference_in_changes_between_members_as_percent_of_their_mean_size": 26.5}, "HSE06-D3(BJ) against r²SCAN+rVV10": {"on_each_member's_sign": {"agree": 5, "disagree": 0}, "on_each_pair's_order": {"agree": 8, "disagree": 0, "too_close_to_tell": 2}, "mean_difference": -0.05, "mean_absolute_difference_as_percent_of_the_mean_size": 9.3, "mean_absolute_difference_in_changes_between_members_as_percent_of_their_mean_size": 13.1}, "ωB97M-V against r²SCAN+rVV10": {"on_each_member's_sign": {"agree": 4, "disagree": 0}, "on_each_pair's_order": {"agree": 5, "disagree": 0, "too_close_to_tell": 1}, "mean_difference": 0.04, "mean_absolute_difference_as_percent_of_the_mean_size": 18.3, "mean_absolute_difference_in_changes_between_members_as_percent_of_their_mean_size": 25.2}}}, {"quantity": "the whole precursor's adsorption energy on the layer with one molecule missing, in eV", "methods_and_checks": ["Plane-wave PAW DFT on slabs in the DFT code. Learned potentials proposed the structures, r²SCAN+rVV10 converged them, and any other method is a single point on those. Energies have no zero-point terms. Each member has the fastest of its searched reactions, by transition-state theory at 250 °C and 10 Pa, so the sort can change along the series. A product can fall back until its by-product leaves, or until a further step uses it up, which is assumed to take a second. An H atom that splits off an arriving molecule on a metal is assumed not to return. The layer is one packing in a small periodic cell, on an ideal slab, and a missing molecule repeats in every cell. A real layer has a range of gaps, and boundaries and dirt, and can spread aside to make room. A co-reactant can also change it, as by hydrolysing a silane's remaining ligands. So these numbers don't say whether a real film grows. No barrier in a layer has been checked against a measurement. Forty cases on layers were searched again, from another seed and with twice the effort. In r²SCAN+rVV10, 76 bound states moved by 0.06 eV on average (5% of the binding), and three were lower by 0.2 to 0.9 eV. 126 reactions' tops moved by 0.15 eV (13% of their mean distance from the gas's level): 12 were lower by 0.2 to 1.3 eV, and 14 higher by 0.2 to 1.0. So the fastest rate at 250 °C moved over a hundredfold on 17 of 75 faces. Both searches share their potentials and their rules for sites, and can miss the same path. These are calculated steps on ideal slabs, and no forecast of whether or where a film grows, even where the methods agree. A rule that we built on such steps called 22 of 50 published cases of selective deposition rightly (44%), where always saying “no selectivity” gets 25."], "members": [{"member": "HfCl₄ [hafnium tetrachloride]", "rev-vdW-DF2": -1.21, "optB88-vdW": -1.36, "HSE06-D3(BJ)": -1.51}, {"member": "MoCl₅ [molybdenum pentachloride]", "rev-vdW-DF2": -0.73, "optB88-vdW": -1.01, "HSE06-D3(BJ)": -1.2}, {"member": "MoO₂Cl₂ [dichlorodioxomolybdenum]", "rev-vdW-DF2": -0.72, "optB88-vdW": -0.91, "HSE06-D3(BJ)": -0.75}, {"member": "Ru(EtCp)₂ [bis(ethylcyclopentadienyl)ruthenium]", "r²SCAN+rVV10": -1.11, "rev-vdW-DF2": -1.0, "optB88-vdW": -1.39, "HSE06-D3(BJ)": -1.24, "ωB97M-V": -1.21}, {"member": "Ru(tmm)(CO)₃ [tricarbonyl(trimethylenemethane)ruthenium]", "r²SCAN+rVV10": -0.67, "rev-vdW-DF2": -0.57, "optB88-vdW": -0.84, "HSE06-D3(BJ)": -0.73, "ωB97M-V": -0.71}]}]}